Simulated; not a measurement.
{"title": "Ordered monolayers of R–COOH (R = octyl) on bare Co(0001)", "method": "Plane-wave PAW DFT in VASP 6.6.1, at 0 K with no vibrations. rev-vdW-DF2 relaxed the structures, and r²SCAN+rVV10, optB88-vdW and BEEF-vdW are single points on those. The three vdW-DFs use VASP's recommended PAW datasets at 500 eV, and r²SCAN+rVV10 harder ones at 600 eV. The single points have real-space projectors, a dipole correction and on a metal a finer mesh of k-points than the relaxations. Smearing is Gaussian, of 0.15 eV on a metal and otherwise 0.03, and energies are extrapolated to none. At each density, rigid molecules with extended chains were packed from random starts, the learned potential PET-MAD-S with D3 relaxed and varied the best of those, and DFT relaxed the lowest few. The free molecule is the lowest of up to four conformers, with its chain extended. The face is a ferromagnet, with collinear spins.", "known_errors": "This kind of calculation missed our marks against measured monolayers, each of which was compared at its measured density, or else at the one with the lowest energy per molecule. For 33 layers the change of work function was off by 0.5 to 0.6 eV (69 to 87%, by the functional), mostly too negative, which is about as poor as guessing one value. Only 8 of those were measured from a clean face, and there rev-vdW-DF2 was off by 0.4 eV (56%). The tilts of 22 were off by 23° (109%), mostly too large. The thicknesses of 13 were off by 18%, and the densities of 18 by 19%, both mostly too small. The energies are unchecked. A second, harder search of 55 random layers found a packing over 0.1 eV lower for 3 of them, by up to 0.3 eV (16%). It moved their changes of work function, which depend strongly on the packing, by about 0.14 eV (12%) on average, and by up to 1.6 eV. Finer k-points moved 16 layers' energies by at most 0.02 eV (0.3% on average). The layer is a perfect crystal with at most three molecules in its cell, on a flat face. So small a cell can space the heads unevenly, which overstates a layer's crowding. A real layer has disordered chains, domains and pinholes, and may rebuild the face, as thiolates do on Cu, Ag and Au by binding adatoms. The search started from the stated form of the head, with acidic protons free to move, so another form may be lower. No barrier to forming the layer, or to its falling apart, was calculated. The energies leave out the entropy that a gas loses on binding, and any solvent, so they don't by themselves say which density forms. ", "face": {"name": "bare Co(0001)", "made": "The slab was cut from the bulk crystal, with 4 atomic layers. The lowest 2 are held at the bulk's places. It keeps the lattice constants of r²SCAN+rVV10, and was relaxed again in each layer's own cell."}, "molecule": {"formula": "C₉H₁₈O₂", "smiles": "OC(=O)CCCCCCCC", "R": "octyl"}, "equation": "R–COOH → RCOO* + ½ H₂", "notation": "* marks what is on the face, and a negative energy is downhill from the clean face and the gas. A tilt is from the face's normal, and the thickness runs from the clean face's highest atom to each molecule's highest, both other than H, and is averaged over the cell's molecules. The change of work function is that of the vacuum level over the face, against that under the slab. The change of moment is the whole cell's spin less the clean slab's, and is uncertain by about 0.2 μB, a third of a thiolate's.", "layers": [{"molecules_per_nm²": 5.44, "area_per_molecule_Å²": 18.4, "molecules_in_the_cell": 2, "k_points": "5×10, and 4×7 in r²SCAN+rVV10", "energy_of_the_equation_per_molecule_eV": {"rev-vdW-DF2": -1.59, "r²SCAN+rVV10": -1.69, "optB88-vdW": -1.98, "BEEF-vdW": -1.07}, "energy_per_area_in_rev-vdW-DF2_eV_per_nm²": -8.6, "change_of_work_function_eV": {"rev-vdW-DF2": -1.62, "r²SCAN+rVV10": -1.63, "optB88-vdW": -1.54, "BEEF-vdW": -1.4}, "change_of_moment_per_molecule_μB": {"rev-vdW-DF2": -0.1, "r²SCAN+rVV10": 0.2, "optB88-vdW": -0.1, "BEEF-vdW": 0.0}, "work_function_of_the_clean_slab_eV": {"rev-vdW-DF2": 5.23, "r²SCAN+rVV10": 5.13, "optB88-vdW": 5.23, "BEEF-vdW": 5.14}, "tilt_of_each_tail_degrees": [23, 23], "thickness_Å": 12.1, "gauche_bonds_within_the_cell's_tails": 0, "each_molecule's_bonds_to_the_face_Å": ["O–Co 1.96, O–Co 1.99", "O–Co 1.97, O–Co 1.98"], "packings_relaxed_with_the_potential": 80, "DFT's_other_packings_above_it_eV_per_molecule": [0.09, 0.15]}, {"molecules_per_nm²": 4.76, "area_per_molecule_Å²": 21.0, "molecules_in_the_cell": 1, "k_points": "8×10, and 6×7 in r²SCAN+rVV10", "energy_of_the_equation_per_molecule_eV": {"rev-vdW-DF2": -1.64, "r²SCAN+rVV10": -1.71, "optB88-vdW": -2.02, "BEEF-vdW": -1.23}, "energy_per_area_in_rev-vdW-DF2_eV_per_nm²": -7.8, "change_of_work_function_eV": {"rev-vdW-DF2": -1.68, "r²SCAN+rVV10": -1.7, "optB88-vdW": -1.61, "BEEF-vdW": -1.48}, "change_of_moment_per_molecule_μB": {"rev-vdW-DF2": -0.1, "r²SCAN+rVV10": 0.2, "optB88-vdW": -0.1, "BEEF-vdW": 0.0}, "work_function_of_the_clean_slab_eV": {"rev-vdW-DF2": 5.23, "r²SCAN+rVV10": 5.11, "optB88-vdW": 5.23, "BEEF-vdW": 5.14}, "tilt_of_each_tail_degrees": [35], "thickness_Å": 11.1, "gauche_bonds_within_the_cell's_tails": 0, "each_molecule's_bonds_to_the_face_Å": ["O–Co 1.96, O–Co 1.99"], "packings_relaxed_with_the_potential": 70, "DFT's_other_packings_above_it_eV_per_molecule": [0.06, 0.08]}, {"molecules_per_nm²": 3.81, "area_per_molecule_Å²": 26.3, "molecules_in_the_cell": 1, "k_points": "7×10, and 5×7 in r²SCAN+rVV10", "energy_of_the_equation_per_molecule_eV": {"rev-vdW-DF2": -1.64, "r²SCAN+rVV10": -1.7, "optB88-vdW": -2.0, "BEEF-vdW": -1.29}, "energy_per_area_in_rev-vdW-DF2_eV_per_nm²": -6.2, "change_of_work_function_eV": {"rev-vdW-DF2": -1.41, "r²SCAN+rVV10": -1.48, "optB88-vdW": -1.35, "BEEF-vdW": -1.24}, "change_of_moment_per_molecule_μB": {"rev-vdW-DF2": -0.1, "r²SCAN+rVV10": 0.4, "optB88-vdW": -0.1, "BEEF-vdW": 0.0}, "work_function_of_the_clean_slab_eV": {"rev-vdW-DF2": 5.22, "r²SCAN+rVV10": 5.11, "optB88-vdW": 5.23, "BEEF-vdW": 5.14}, "tilt_of_each_tail_degrees": [48], "thickness_Å": 9.7, "gauche_bonds_within_the_cell's_tails": 0, "each_molecule's_bonds_to_the_face_Å": ["O–Co 1.97, O–Co 1.97"], "packings_relaxed_with_the_potential": 67, "DFT's_other_packings_above_it_eV_per_molecule": [0.05, 0.15]}], "between_the_densities": {"molecules_per_nm²_with_the_lowest_energy_per_molecule": {"rev-vdW-DF2": 4.76, "r²SCAN+rVV10": 4.76, "optB88-vdW": 4.76, "BEEF-vdW": 3.81}, "one_density_is_within_0.05_eV_of_the_lowest_in_every_method": true, "energy_of_each_added_molecule_eV": {"from 3.81 to 4.76 per nm²": {"rev-vdW-DF2": -1.7, "r²SCAN+rVV10": -1.7, "optB88-vdW": -2.1, "BEEF-vdW": -1.0}, "from 4.76 to 5.44 per nm²": {"rev-vdW-DF2": -1.2, "r²SCAN+rVV10": -1.5, "optB88-vdW": -1.6, "BEEF-vdW": 0.0}}, "note": "An added molecule's energy is a small difference between two layers, which magnifies their errors several times."}, "structure_of_one_layer": {"molecules_per_nm²": 4.76, "cell_Å": [[-4.927, 0.0, 0.0], [0.0, -4.267, 0.0], [0.0, 0.0, 36.0]], "atoms_Å": ["Co -3.69 -0.71 1.00 held", "Co -2.46 -1.42 3.00 held", "Co -3.68 -0.69 5.06", "Co -2.43 -1.42 7.03", "Co -1.23 -0.71 1.00 held", "Co 0.00 -1.42 3.00 held", "Co -1.25 -0.72 5.01", "Co 0.00 -1.43 6.91", "Co -2.46 -2.84 1.00 held", "Co -1.23 -3.56 3.00 held", "Co -2.48 -2.83 5.05", "Co -1.23 -3.55 6.91", "Co 0.00 -2.84 1.00 held", "Co -3.69 -3.56 3.00 held", "Co 0.01 -2.85 5.02", "Co -3.73 -3.56 7.05", "O -2.33 -1.22 8.98", "C -3.08 -0.39 9.60", "O -3.84 0.47 9.02", "C -3.09 -0.46 11.10", "C -4.45 -0.91 11.67", "C -4.33 -1.26 13.15", "C -5.63 -1.71 13.81", "C -5.43 -2.16 15.26", "C -6.72 -2.60 15.96", "C -6.49 -3.06 17.40", "C -7.77 -3.51 18.10", "H -2.31 -1.18 11.40", "H -2.82 0.53 11.51", "H -5.18 -0.10 11.51", "H -4.81 -1.78 11.10", "H -3.92 -0.40 13.71", "H -3.58 -2.07 13.26", "H -6.07 -2.54 13.23", "H -6.37 -0.89 13.77", "H -4.70 -2.99 15.29", "H -4.97 -1.33 15.83", "H -7.45 -1.77 15.94", "H -7.18 -3.42 15.38", "H -5.76 -3.89 17.40", "H -6.02 -2.24 17.97", "H -8.25 -4.34 17.55", "H -8.50 -2.68 18.15", "H -7.58 -3.85 19.13"]}, "run_times": ["rev-vdW-DF2 relaxation of a molecule in VASP, with the learned potential PET-MAD-S choosing the steps, 2 runs (29 atoms): 282 to 550 s each on 32 vCPUs (AMD EPYC, Intel Xeon).", "single points of a molecule in VASP, in rev-vdW-DF2, optB88-vdW, BEEF-vdW (29 atoms): 417 s on 32 vCPUs (AMD EPYC).", "single points of a molecule in VASP, in r²SCAN+rVV10 (29 atoms): 352 s on 32 vCPUs (AMD EPYC).", "rev-vdW-DF2 relaxation of a molecule in VASP, with the learned potential PET-MAD-S choosing the steps (2 atoms): 160 s on 8 vCPUs (AMD EPYC).", "single points of a molecule in VASP, in rev-vdW-DF2, optB88-vdW, BEEF-vdW (2 atoms): 206 s on 8 vCPUs (AMD EPYC).", "single points of a molecule in VASP, in r²SCAN+rVV10 (2 atoms): 183 s on 8 vCPUs (AMD EPYC).", "search over packings with the learned potential PET-MAD-S and D3 (84 atoms): 326 s on 32 vCPUs (Intel Xeon).", "rev-vdW-DF2 relaxation in VASP, with the learned potential PET-MAD-S choosing the steps, 3 runs (84 atoms): 12,884 to 36,207 s each on 32 vCPUs (AMD EPYC).", "rev-vdW-DF2 relaxation in VASP, with the learned potential PET-MAD-S choosing the steps, 14 runs (16 to 48 atoms): 955 to 16,562 s each on 16 vCPUs (AMD EPYC, Intel Xeon).", "single points in VASP, in rev-vdW-DF2, optB88-vdW, BEEF-vdW, with spin, 8 runs (16 to 84 atoms): 1,405 to 7,053 s each on 32 vCPUs (AMD EPYC, Intel Xeon).", "single points in VASP, in r²SCAN+rVV10, with spin, 6 runs (16 to 84 atoms): 3,676 to 14,987 s each on 32 vCPUs (AMD EPYC).", "search over packings with the learned potential PET-MAD-S and D3, 2 runs (44 to 48 atoms): 216 to 339 s each on 16 vCPUs (AMD EPYC)."]}